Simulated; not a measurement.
{"formula": "AuAl5Te8", "space_group": "P-42m", "property": "lattice thermal conductivity", "of": {"temperature_K": 300}, "method": {"name": "the phonons' Boltzmann equation with three-phonon, four-phonon and isotope scattering, and wave-like tunnelling between branches, on forces from r²SCAN+rVV10", "program": "The DFT code, phono3py 4.13 and FourPhonon 1.3, with our own scripts for the force constants", "known_error": "In our test of r²SCAN near 300 K on 44 crystals that are bonded in three dimensions, it lay typically 13% above single crystals' measured values and 50% above polycrystals', and one in ten was off by a factor of 2."}, "notes": ["The crystal is taken as perfectly ordered, and any mixing of its elements on one kind of site, as in a solid solution, would usually lower the conductivity, and greatly if their masses differ widely.", "The conductivity is a mean over directions, for the perfect lattice as it is at 0 K, whether or not that survives to this temperature.", "The force constants were fitted to the forces in 100 randomly displaced supercells, with Born charges found by perturbation theory with r²SCAN.", "The strongest bonds set the cubic forces' share, which says little of a loosely held atom.", "The carriers' medians are weighted by the heat that each mode carries, and that of the free path needn't be the product of the other two. These medians follow whichever modes still carry the heat, so more scattering can raise them.", "The carriers' speed along a direction is only its part that way, and the figures that name no direction are of the mean.", "Branches are counted from the lowest at each wavevector.", "The phonons' mesh has 605 wavevectors, and a listed mode's share of the heat is that of all its equivalent wavevectors together. The modes nearest Γ also stand for the longer waves that the mesh misses, so their shares, and those of the lowest frequencies, depend on the mesh. The four-phonon rates are sampled at random, so the lifetime and share of a mode that is scattered mostly that way can be far off.", "Tunnelling between branches is in the conductivity, and is left out of the shares of the heat and of the medians.", "An element's sites are numbered in the order in which the structure lists them.", "Wavevectors q are in the reciprocal axes of the conventional cell.", "The values leave out spin–orbit coupling.", "The remaining notes are on the crystal's structure and ground state.", "Without spin–orbit coupling, a narrow gap in r²SCAN+rVV10 of a compound of Sb, Te, Hg or Tl can be too wide as well as too narrow."], "structure": {"cell": {"a": 5.936, "c": 12.207}, "sites": [["Au", "1a", 0, 0, 0], ["Al", "1b", 0.5, 0.5, 0.5], ["Al", "4m", 0, 0.5, 0.2493], ["Te", "4n", 0.2324, 0.2324, 0.3861], ["Te", "4n", 0.2703, 0.2703, 0.8759]], "relaxed_in": "r²SCAN+rVV10", "starting_structure": "a guess, made by putting other elements into a structure that a learned potential had relaxed, and scaling its cell"}, "values": {"conductivity_W_per_m_K": 1.2, "conductivity_by_axis_W_per_m_K": {"a": 1.5, "b": 1.5, "c": 0.45}, "isotopically_pure_conductivity_W_per_m_K": 1.2, "conductivity_in_100_nm_grains_W_per_m_K": 0.95, "conductivity_by_axis_within_one_100_nm_grain_W_per_m_K": {"a": 1.3, "b": 1.3, "c": 0.32}, "frequency_below_which_heat_is_carried_in_100_nm_grains_cm-1": {"50%": 59, "90%": 277}, "percent_of_heat_by_the_lowest_three_branches_in_100_nm_grains": 21, "lattice_thermal_diffusivity_mm2_per_s": 0.92, "isochoric_heat_capacity_MJ_per_m3_K": 1.26, "heat_carriers": {"median_free_path_nm": 9.2, "median_speed_km_per_s": 1.3, "median_lifetime_ps": 7.8, "percent_of_heat_capacity_that_carries_half_the_heat": 3.5}, "heat_carriers_along_the_best_direction": {"median_speed_km_per_s": 1.0, "median_lifetime_ps": 7.4, "percent_of_heat_capacity_that_carries_half_the_heat": 2.8}, "heat_carriers_along_the_worst_direction": {"median_speed_km_per_s": 1.0, "median_lifetime_ps": 25, "percent_of_heat_capacity_that_carries_half_the_heat": 0.09}, "frequency_below_which_heat_is_carried_cm-1": {"50%": 51, "90%": 137}, "percent_of_heat_by_frequency_cm-1": {"0 to 50": 49, "50 to 100": 39, "100 to 150": 3, "150 to 200": 0, "200 to 250": 0, "250 to 300": 4, "over 300": 5}, "percent_of_heat_by_branch": {"1": 14, "2": 11, "3": 8, "4": 9, "5": 3, "6": 6, "7 to 42": 48}, "modes_that_carry_the_most_heat": [{"branch": 1, "at": "q = (1/11, 0, 0)", "equivalent_wavevectors": 4, "frequency_cm-1": 11, "speed_km_per_s": 2.1, "lifetime_ps": 130, "percent_of_heat": 6.3}, {"branch": 3, "at": "q = (1/11, 0, 0)", "equivalent_wavevectors": 4, "frequency_cm-1": 16, "speed_km_per_s": 2.9, "lifetime_ps": 35, "percent_of_heat": 3.2}, {"branch": 1, "at": "q = (1/11, 0, 1/5)", "equivalent_wavevectors": 8, "frequency_cm-1": 11, "speed_km_per_s": 1.5, "lifetime_ps": 66, "percent_of_heat": 2.8}, {"branch": 3, "at": "q = (0, 0, 1/5)", "equivalent_wavevectors": 2, "frequency_cm-1": 17, "speed_km_per_s": 2.9, "lifetime_ps": 56, "percent_of_heat": 2.8}, {"branch": 2, "at": "q = (1/11, 1/11, 0)", "equivalent_wavevectors": 4, "frequency_cm-1": 16, "speed_km_per_s": 2.1, "lifetime_ps": 53, "percent_of_heat": 2.3}, {"branch": 2, "at": "q = (1/11, 1/11, 1/5)", "equivalent_wavevectors": 8, "frequency_cm-1": 16, "speed_km_per_s": 1.6, "lifetime_ps": 32, "percent_of_heat": 1.4}, {"branch": 2, "at": "q = (1/11, 0, 1/5)", "equivalent_wavevectors": 8, "frequency_cm-1": 16, "speed_km_per_s": 1.8, "lifetime_ps": 21, "percent_of_heat": 1.4}, {"branch": 2, "at": "q = (1/11, 0, 0)", "equivalent_wavevectors": 4, "frequency_cm-1": 12, "speed_km_per_s": 2.0, "lifetime_ps": 28, "percent_of_heat": 1.2}], "heat_capacity_weighted_anharmonic_linewidth_percent_of_frequency": 2.9, "cubic_forces_at_classical_thermal_displacements_percent_of_harmonic": 19, "four_phonon_percent_of_heat_carrying_phonons_scattering": 18, "tunnelling_percent_of_conductivity": 10}, "ground_state": {"method": "r²SCAN+rVV10", "program": "dft", "energy_above_hull_meV_per_atom": 17, "magnetic_order": "none"}, "notes_on_the_results": {"notes": ["The conductivity would be 23% higher without four-phonon scattering, and 1% lower in the relaxation-time approximation.", "Our own correction for the longest sound waves, which phono3py's mesh samples poorly, gives 9% of the conductivity.", "The grains' walls are taken to scatter every phonon. The conductivity in grains includes 0.12 W/(m K) of tunnelling, which was calculated again with the walls' scattering added to the modes' widths. The values by axis within one grain include tunnelling.", "Tunnelling isn't calculated again for the mean values without four-phonon scattering and with one isotope of each element, but is held at 0.12 W/(m K).", "By the fitted force constants, the lowest optical mode at Γ is 29 cm⁻¹, moving the atoms mostly perpendicular to c, with 51% of its kinetic energy on Au and 44% on Te (30% on Te2 and 14% on Te1); and the lowest mode of the waves that double the cell, at Z, is 19 cm⁻¹, moving the atoms mostly perpendicular to c, with 56% of its kinetic energy on Te (31% on Te2 and 25% on Te1) and 38% on Au. Under 40 cm⁻¹ the fit can be off by tens of cm⁻¹, and can hide a weak instability. A mode can be low because its atoms are heavy, so these shares needn't show which atom is held most loosely.", "A separate calculation of its harmonic spectrum, by frozen waves, found no imaginary mode at its own wavevectors."]}, "run_times": {"this_property": ["Drawing of randomly displaced supercells: 1 s on 4 vCPUs (AMD EPYC).", "r²SCAN+rVV10 single point, 104 runs: from 8 s (42 atoms, 6 k-points) to 35 s (70 atoms, 2×2×2 k-mesh) on 16 vCPUs (AMD EPYC), summing to 31 min.", "r²SCAN DFPT permittivity and Born charges with their ground state (14 atoms, 64 k-points, further k-points of its own for the field's response): 43 s on 16 vCPUs (AMD EPYC).", "phono3py and FourPhonon, phonon Boltzmann transport with three-phonon scattering and randomly sampled four-phonon processes, after a fit of force constants to given forces (14 atoms, 605 three-phonon q-points): 4.3 min on 16 vCPUs (AMD EPYC).", "Together these used 9.6 vCPU-hours."]}}